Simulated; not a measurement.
{"formula": "Rh2Cm5O12", "space_group": "C2/m", "property": "plasma frequency and Fermi velocity", "method": {"name": "r²SCAN", "program": "The DFT code and BoltzTraP2 26.3.1", "known_error": "In our tests on 28 metals, its plasma frequencies missed the measured ones by 13% in the median and were mostly too high, most of all in the magnets Fe and FeSn, at 1.7 and 2.6 times the measured."}, "notes": ["BoltzTraP2 interpolated the bands from 580 irreducible k-points. The sums over the Fermi surface are at 300 K, without spin–orbit coupling. The plasma frequency is Drude's, unscreened. All electrons are taken to have one mean free path λ, which isn't calculated. Correlations that make electrons heavier are left out.", "In reality an actinide's 5f bands are much changed by spin–orbit coupling and by correlation, which are left out, so these figures are only a rough guide wherever those bands reach the Fermi level.", "These are the figures of the magnetic order that is given, and can change much with that order.", "The remaining notes are on the crystal's structure and ground state.", "Nearly all the compounds of Cm from which the hull is built are copies of like elements' compounds, so a missing competing phase is likelier than usual.", "Without a U, r²SCAN can turn an insulating oxide or halide with moments into a metal.", "The magnetic orders were compared without spin–orbit coupling, which is strong on Rh, and can change which is lowest.", "r²SCAN can give a metal moments that are too large, or that the real one lacks, and can choose the wrong order."], "values": {"plasma_frequency_eV": 0.92, "rms_fermi_velocity_1e5_m_per_s": 1.1, "resistivity_times_mean_free_path_1e-16_ohm_m2": 69.3, "lowest_plasma_frequency_eV": 0.66, "highest_plasma_frequency_eV": 1.21, "resistivity_times_mean_free_path_along_best_axis_1e-16_ohm_m2": 42.3, "resistivity_times_mean_free_path_along_worst_axis_1e-16_ohm_m2": 120, "spin_polarisation_of_current_percent": 100}, "structure": {"cell": {"a": 12.579, "b": 5.987, "c": 7.37, "beta": 107.01}, "sites": [["Rh", "4g", 0, 0.2458, 0], ["Cm", "2c", 0, 0, 0.5], ["Cm", "4i", 0.3069, 0, 0.6449], ["Cm", "4i", 0.3079, 0, 0.1635], ["O", "4i", -0.0007, 0, 0.1771], ["O", "4i", 0.4994, 0, 0.1831], ["O", "8j", 0.1525, 0.2493, 0.5743], ["O", "8j", 0.1638, 0.2617, 0.0839]], "relaxed_in": "r²SCAN", "starting_structure": "a guess, made by putting other elements into another crystal's structure, with its cell estimated from like compounds, by learned potentials and a fit to DFT's volumes"}, "ground_state": {"method": "r²SCAN", "program": "dft", "energy_above_hull_meV_per_atom": 0, "magnetic_order": "ferrimagnetic"}, "notes_on_the_results": {"notes": ["The plasma frequency is 1.21 eV along b, 0.79 at 27° from [101] and 0.66 at 3° from [10−1], with a root mean square of 0.92.", "The resistivity times λ is 42.3 × 10⁻¹⁶ Ω m² along b, 88.6 at 21° from [101] and 120 at 9° from [10−1], with a harmonic mean of 69.3.", "The mean plasma frequency is 0.92 eV for the majority spin and 0.00 eV for the minority spin, which add in squares. In these sums the two spins have 0.37 and 0.00 states per eV and atom. With one relaxation time, the current's spin polarisation is 100%, in favour of the majority spin."]}, "run_times": {"this_property": ["r²SCAN single point with band energies, 6 runs (19 atoms, 360 k-points, spin-polarised): from 2.0 min (bands at 86 k-points) to 3.5 min (bands at 290 k-points) on 16 vCPUs (Intel Xeon), summing to 18 min.", "BoltzTraP2, band interpolation and Boltzmann transport, 3 runs (19 atoms, 8 bands): from 3 s (86 irreducible k-points) to 3 s (580 irreducible k-points) on 4 vCPUs (Intel Xeon), summing to 9 s.", "Together these used 4.7 vCPU-hours."]}}